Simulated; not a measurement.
{"material": "Fm-3m MgO(100) on P4/ncc Sr₃SiO₅(101)", "family": "junctions of semiconductors and insulators", "design": {"substrate": "Sr3SiO5", "film": "MgO", "fit": 1}, "method": "One abrupt interface between two stoichiometric slabs in vacuum, at 0 K, with the film strained to the substrate. Indices are on the axes of each space group's standard setting. Each crystal was relaxed beforehand in r²SCAN+rVV10 in VASP. The learned potential PET-MAD ranked its faces and endings, and with D3 chose the arrangement, and but for magnetic metals and some other magnets set the film's thinning and inner displacements and each slab's far face, which DFT holds as they are. r²SCAN+rVV10 in our DFT code (PAW, 480 eV, dipole correction) relaxed up to 6 Å on each side of the interface, and the same atoms of each slab alone, for up to three pairs of endings. The values are those of the pair with the highest work of separation less the cost of its two cuts, which is the potential's less what the bare slabs gain in DFT. Band edges are those of the unstrained bulk crystals in HSE06, plus any spin–orbit shift from r²SCAN in VASP, lined up by the atoms' potentials in each slab's middle, and followed to the interface along any field there.", "check_against_measurements": {"summary": "The valence offsets were compared with published measurements on 103 pairs, whatever face was measured, and the conduction offsets on 40, many of them derived from measured gaps. They were 0.91 and 0.93 eV off (root mean square). Half of the valence offsets were within 0.38 eV, but 19 missed by over 1 eV, and the worst by 3.9 eV. Sorted afterwards, those with a face that is said to be made neutral by a partly filled plane, or with a warning of a field, did no better than predicting no change, and those with a gap of over 6 eV were about 1.2 eV off. The work and the dipole are unchecked. About a fifth of the library was added after this comparison: most of its magnets, ordered alloys and semimetals, every crystal of over 24 atoms, and those with Pr, Nd or a noble gas.", "properties": {"valence offset": {"bar": "missed, with a mean error in a change of 0.92 eV, against a bar of 0.35 and 1.76 for predicting no change", "least_change_taken_as_resolved": "0.95 eV"}, "conduction offset": {"bar": "missed, with a mean error in a change of 0.70 eV, against a bar of 0.35 and 1.42 for predicting no change", "least_change_taken_as_resolved": "0.95 eV"}}}, "known_limit": "Our DFT code often warns that a k-mesh, which is shifted off Γ, lacks the crystal's symmetry. For 107 bulk crystals with that warning, the HSE06 gaps were within 0.1 eV of VASP's. Its effect on the slabs is untested.", "warnings": ["Only those faces of Sr₃SiO₅ that have small cells were tried, so it may have one of lower energy.", "Nothing tests how far the two crystals would react in time, or whether this interface could be grown. Other faces, endings or oxygen contents can give very different values."], "caution": "Some of these results are doubtful; see the notes after them.", "substrate": {"formula": "Sr3SiO5", "space_group": "P4/ncc", "lattice_lengths_A": [6.902, 6.902, 10.787], "face": "(101)", "cells_in_the_ending": 1, "outer_planes_before_relaxing": "O₃, Sr₂O at 1.1 Å, Sr₂Si₂O₂ at 1.4 Å, Sr₂O at 1.8 Å (the cut goes through a plane of O₄, and leaves it partly filled, with O₃)", "on_the_relaxed_bare_face": "each element's outermost atom lies at a depth of 0.0 Å for O, 0.5 Å for Sr and 1.0 Å for Si", "hse06_gap_eV": 5.61, "r2scan_rvv10_gap_without_spin_orbit_coupling_eV": 4.64, "spin_orbit_coupling_included": true, "bare_ionisation_energy_eV": 5.8, "bare_electron_affinity_eV": 0.19}, "film": {"formula": "MgO", "space_group": "Fm-3m", "lattice_lengths_A": [4.185, 4.185, 4.185], "face": "(100)", "cells_in_the_ending": 1, "outer_planes_before_relaxing": "MgO, MgO at 2.1 Å", "on_the_relaxed_bare_face": "each element's outermost atom lies at a depth of 0.0 Å for O and 0.0 Å for Mg", "note": "The lattice lengths are the unstrained crystal's, and the bare levels the strained film's.", "hse06_gap_eV": 6.69, "r2scan_rvv10_gap_without_spin_orbit_coupling_eV": 5.78, "spin_orbit_coupling_included": false, "bare_ionisation_energy_eV": 6.32, "bare_electron_affinity_eV": -0.38}, "fit": "10 cells of MgO(100) on 1 of Sr₃SiO₅(101), with [01-3] along [010], in 88.4 Å² and 306 atoms; the film is strained by +4.3% and −3.2% in the plane and +0.0% along its normal", "values": {"valence_offset_eV": -0.29, "conduction_offset_eV": 0.79, "work_of_separation_J_per_m2": 0.96, "shortest_distance_across_A": 2.0, "interface_dipole_eV": 0.22, "alignment": "straddling (type I), with the lower conduction edge in Sr₃SiO₅ and the higher valence edge in Sr₃SiO₅"}, "standard_errors": {}, "definitions": {"valence_offset_eV": "The film's valence edge less the substrate's.", "conduction_offset_eV": "The film's conduction edge less the substrate's.", "work_of_separation_J_per_m2": "The energy to part the interface into two relaxed slabs, with the film still strained.", "shortest_distance_across_A": "The shortest distance between an atom of the substrate and one of the film.", "interface_dipole_eV": "How far joining raises the film's levels against the substrate's, from where a common vacuum level puts them."}, "search": ["the learned potential PET-MAD, with D3's dispersion, relaxed 32 placings of 2 pairs of endings, and has a work of separation of 1.16 J/m² for this one", "Sr₃SiO₅ ends, before relaxing and in one cell of its face, in O₃, Sr₂O at 1.1 Å, Sr₂Si₂O₂ at 1.4 Å, Sr₂O at 1.8 Å (the cut goes through a plane of O₄, and leaves it partly filled, with O₃)", "MgO ends, before relaxing and in one cell of its face, in MgO, MgO at 2.1 Å"], "other_endings": ["in the same DFT with Sr₃SiO₅ ending in O₂, O at 0.5 Å, Sr₂O at 1.2 Å, Sr₂Si₂O₂ at 1.6 Å (the cut goes through a plane of O₄, and leaves it partly filled, with O₂), which ranks 0.10 J/m² behind: valence offset −0.30 eV, conduction offset +0.78 eV, dipole +0.17 eV and work of separation 0.93 J/m², with a bare ionisation energy of 5.85 eV for Sr₃SiO₅ and Mg–O nearest across (its joined cell's furthest atom, of O, moved 0.96 Å)"], "bonding": "shortest distance across 2.00 Å (Mg–O, the film's atom first); contacts within 1.17 times their covalent radii and 0.7 Å of both atoms' shortest: Mg–O 4.5 per nm² at 2.00–2.25 Å, O–Sr 3.4 per nm² at 2.56–2.81 Å, Mg–Sr 6.8 per nm² at 3.10–3.67 Å", "structure": {"cell_A": [[6.902, 0.0, 0.0], [0.0, 12.807, 0.0], [0.0, 0.0, 51.2]], "symbols": "O O O Sr Sr O O Sr Si Si Sr O O Sr Sr O O O O O O Sr Sr O O Sr Si Si Sr O O Sr Sr O O O O O O Sr Sr O O Sr Si Si Sr O O Sr Sr O O O O O O Sr Sr O O Sr Si Si Sr O O Sr Sr O O O O O O Sr Sr O O Sr Si Si Sr O O Sr Sr O O O O O O Sr Sr O O Sr Si Si Sr O O Sr Sr O O O O O O Sr Sr O O Sr Si Si Sr O O Sr Sr O O O Mg O Mg O Mg O Mg O Mg O Mg O Mg O Mg O Mg O Mg O Mg O Mg O Mg O Mg O Mg O Mg O Mg O Mg O Mg O Mg O Mg O Mg O Mg O Mg O Mg O Mg O Mg O Mg O Mg O Mg O Mg O Mg O Mg O Mg O Mg O Mg O Mg O Mg O Mg O Mg O Mg O Mg O Mg O Mg O Mg O Mg O Mg O Mg O Mg O Mg O Mg O Mg O Mg O Mg O Mg O Mg O Mg O Mg O Mg O Mg O Mg O Mg O Mg O Mg O Mg O Mg O Mg O Mg O Mg O Mg O Mg O Mg O Mg O Mg O Mg O Mg O Mg O Mg O Mg O Mg O Mg O Mg O Mg O Mg O Mg O Mg O Mg O Mg O Mg O Mg O", "substrate_atoms": 126, "positions_from_the_learned_potential_A": [[4.91, 7.38, 6.59], [0.04, 10.2, 6.51], [1.44, 1.94, 6.7], [1.24, 4.51, 7.24], [4.88, 10.96, 6.99], [6.03, 0.42, 7.28], [2.39, 6.67, 7.25], [3.73, 1.69, 7.71], [0.07, 1.72, 7.57], [3.61, 7.8, 7.46], [0.26, 8.15, 7.36], [6.03, 3.08, 7.5], [3.04, 9.32, 7.47], [1.33, 11.63, 7.67], [4.84, 5.22, 7.97], [4.12, 7.47, 9.01], [3.43, 12.4, 8.67], [0.6, 1.48, 9.12], [2.82, 3.83, 8.92], [0.01, 5.54, 9.03], [5.65, 10.28, 9.31], [2.15, 6.47, 10.03], [5.64, 12.79, 10.03], [0.73, 8.53, 9.97], [4.46, 2.22, 10.25], [3.37, 9.83, 10.19], [3.46, 3.5, 10.4], [6.84, 9.91, 10.36], [6.85, 3.43, 10.5], [0.98, 11.16, 10.32], [4.25, 4.86, 10.81], [2.14, 0.49, 10.77], [5.6, 7.0, 10.81], [2.38, 3.06, 11.55], [3.45, 7.87, 11.71], [6.18, 9.65, 11.85], [4.18, 12.03, 11.87], [0.0, 1.0, 12.01], [1.08, 5.81, 12.17], [1.28, 8.33, 12.94], [4.73, 1.92, 12.94], [6.18, 3.95, 12.94], [2.38, 10.54, 13.24], [3.45, 5.43, 13.27], [0.0, 5.37, 13.31], [3.45, 11.77, 13.31], [0.0, 11.71, 13.35], [5.83, 6.59, 13.39], [2.73, 0.38, 13.68], [1.28, 2.4, 13.69], [4.73, 8.81, 13.69], [4.53, 11.32, 14.46], [3.45, 3.33, 14.61], [0.72, 5.11, 14.76], [2.73, 7.48, 14.78], [0.0, 9.26, 14.92], [5.83, 1.27, 15.07], [2.17, 10.19, 15.84], [5.62, 3.78, 15.84], [0.72, 12.21, 15.85], [4.53, 6.0, 16.15], [3.45, 0.89, 16.18], [3.45, 7.23, 16.22], [0.0, 0.82, 16.22], [0.0, 7.16, 16.26], [1.08, 2.05, 16.29], [4.18, 8.64, 16.59], [2.17, 4.26, 16.6], [5.62, 10.67, 16.6], [2.38, 6.78, 17.37], [3.45, 11.6, 17.52], [6.18, 0.56, 17.66], [4.18, 2.94, 17.68], [0.0, 4.72, 17.83], [1.08, 9.53, 17.98], [1.28, 12.05, 18.75], [4.73, 5.64, 18.75], [6.18, 7.67, 18.76], [2.38, 1.45, 19.05], [3.45, 9.15, 19.09], [0.0, 9.09, 19.13], [3.45, 2.68, 19.13], [0.0, 2.62, 19.17], [5.83, 10.31, 19.2], [2.73, 4.1, 19.5], [1.28, 6.12, 19.5], [4.73, 12.53, 19.5], [4.53, 2.24, 20.27], [3.45, 7.05, 20.43], [0.72, 8.83, 20.57], [2.73, 11.2, 20.59], [6.89, 0.22, 20.66], [5.75, 4.95, 21.07], [2.17, 1.07, 21.64], [5.59, 7.51, 21.66], [0.82, 3.2, 21.69], [4.46, 9.67, 22.08], [3.35, 4.62, 22.0], [3.42, 10.94, 22.05], [0.03, 4.55, 22.12], [6.84, 11.06, 22.15], [1.02, 5.84, 22.16], [4.26, 12.3, 22.43], [2.14, 8.07, 22.34], [5.64, 1.62, 22.37], [2.24, 10.59, 23.11], [3.51, 2.38, 23.46], [6.36, 4.23, 23.63], [3.94, 6.8, 23.45], [0.02, 8.37, 23.79], [0.67, 0.56, 23.44], [1.45, 2.8, 24.6], [4.79, 9.07, 24.64], [6.48, 11.54, 25.0], [2.6, 4.9, 24.75], [3.84, 12.64, 24.94], [0.24, 0.21, 24.99], [3.44, 6.29, 24.93], [0.26, 6.32, 24.94], [6.05, 1.41, 25.36], [2.46, 7.44, 25.56], [1.38, 9.82, 25.32], [4.77, 3.49, 25.26], [4.81, 6.03, 25.75], [3.55, 10.51, 25.83], [1.63, 0.51, 25.81], [4.86, 12.48, 44.68], [0.03, 0.31, 44.69], [0.03, 0.31, 42.59], [4.86, 12.48, 42.57], [2.09, 0.95, 40.5], [0.02, 0.31, 40.49], [0.03, 0.31, 38.41], [0.72, 11.2, 38.41], [4.86, 12.48, 36.32], [0.03, 0.31, 36.32], [0.03, 0.31, 34.23], [6.24, 2.23, 34.23], [4.85, 12.48, 32.15], [0.02, 0.32, 32.17], [0.03, 0.32, 30.09], [4.85, 12.49, 30.12], [4.86, 12.46, 28.08], [6.86, 0.29, 28.08], [6.24, 2.23, 44.68], [1.41, 2.87, 44.69], [1.41, 2.87, 42.59], [6.24, 2.23, 42.57], [3.47, 3.51, 40.5], [1.41, 2.87, 40.49], [1.41, 2.87, 38.41], [2.1, 0.95, 38.41], [6.24, 2.23, 36.32], [1.41, 2.87, 36.32], [1.41, 2.87, 34.23], [0.72, 4.79, 34.23], [6.22, 2.24, 32.13], [1.4, 2.88, 32.15], [1.37, 2.85, 30.05], [6.22, 2.25, 30.05], [6.23, 2.15, 27.89], [1.4, 2.88, 27.85], [2.1, 0.95, 44.68], [4.17, 1.59, 44.69], [4.17, 1.59, 42.59], [2.09, 0.95, 42.57], [6.24, 2.23, 40.5], [4.17, 1.59, 40.49], [4.17, 1.59, 38.41], [4.86, 12.48, 38.41], [2.1, 0.95, 36.32], [4.17, 1.59, 36.32], [4.17, 1.59, 34.23], [3.48, 3.51, 34.23], [2.09, 0.96, 32.14], [4.16, 1.6, 32.16], [4.13, 1.58, 30.05], [2.09, 0.98, 30.09], [2.02, 0.89, 27.79], [4.13, 1.6, 27.85], [4.86, 6.07, 44.68], [0.03, 6.71, 44.69], [0.03, 6.71, 42.59], [4.86, 6.07, 42.57], [2.09, 7.35, 40.5], [0.02, 6.71, 40.49], [0.03, 6.71, 38.41], [0.72, 4.79, 38.41], [4.86, 6.07, 36.32], [0.03, 6.71, 36.32], [0.03, 6.71, 34.23], [6.24, 8.63, 34.23], [4.87, 6.08, 32.11], [0.03, 6.7, 32.14], [0.05, 6.72, 30.02], [4.88, 6.07, 30.0], [4.86, 6.08, 27.77], [0.07, 6.7, 27.77], [0.72, 4.79, 44.68], [2.79, 5.43, 44.69], [2.79, 5.43, 42.59], [0.71, 4.79, 42.57], [4.86, 6.07, 40.5], [2.79, 5.43, 40.49], [2.79, 5.43, 38.41], [3.48, 3.51, 38.41], [0.72, 4.79, 36.32], [2.79, 5.43, 36.32], [2.79, 5.43, 34.23], [2.1, 7.35, 34.23], [0.72, 4.8, 32.12], [2.79, 5.44, 32.13], [2.82, 5.47, 30.02], [0.7, 4.79, 30.03], [0.76, 4.79, 28.01], [2.78, 5.4, 27.96], [3.48, 3.51, 44.68], [5.55, 4.15, 44.69], [5.55, 4.15, 42.59], [3.48, 3.51, 42.57], [0.71, 4.79, 40.5], [5.55, 4.15, 40.49], [5.55, 4.15, 38.41], [6.24, 2.23, 38.41], [3.48, 3.51, 36.32], [5.55, 4.15, 36.32], [5.55, 4.15, 34.23], [4.86, 6.07, 34.23], [3.47, 3.52, 32.13], [5.54, 4.16, 32.14], [5.55, 4.15, 30.01], [3.47, 3.51, 30.07], [3.41, 3.49, 28.08], [5.54, 4.08, 27.82], [6.24, 8.64, 44.68], [1.41, 9.28, 44.69], [1.41, 9.28, 42.59], [6.24, 8.63, 42.57], [3.47, 9.91, 40.5], [1.41, 9.27, 40.49], [1.41, 9.28, 38.41], [2.1, 7.35, 38.41], [6.24, 8.63, 36.32], [1.41, 9.28, 36.32], [1.41, 9.28, 34.23], [0.72, 11.2, 34.23], [6.25, 8.63, 32.12], [1.41, 9.26, 32.15], [1.46, 9.28, 30.01], [6.27, 8.61, 30.07], [6.24, 8.65, 28.04], [1.34, 9.31, 27.84], [2.1, 7.35, 44.68], [4.17, 7.99, 44.69], [4.17, 8.0, 42.59], [2.09, 7.35, 42.57], [6.24, 8.63, 40.5], [4.17, 7.99, 40.49], [4.17, 7.99, 38.41], [4.86, 6.07, 38.41], [2.1, 7.35, 36.32], [4.17, 7.99, 36.32], [4.17, 7.99, 34.23], [3.48, 9.92, 34.23], [2.11, 7.36, 32.12], [4.17, 7.98, 32.14], [4.16, 8.0, 29.99], [2.1, 7.36, 30.02], [2.2, 7.39, 27.73], [4.23, 8.04, 27.93], [0.72, 11.2, 44.68], [2.79, 11.84, 44.69], [2.79, 11.84, 42.59], [0.71, 11.2, 42.57], [4.86, 12.48, 40.5], [2.79, 11.84, 40.49], [2.79, 11.84, 38.41], [3.48, 9.92, 38.41], [0.72, 11.2, 36.32], [2.79, 11.84, 36.32], [2.79, 11.84, 34.23], [2.1, 0.95, 34.23], [0.72, 11.19, 32.14], [2.79, 11.84, 32.17], [2.78, 11.84, 30.08], [0.72, 11.18, 30.12], [0.69, 11.24, 28.09], [2.78, 11.88, 28.1], [3.48, 9.92, 44.68], [5.55, 10.56, 44.69], [5.55, 10.56, 42.59], [3.48, 9.92, 42.57], [0.71, 11.19, 40.5], [5.55, 10.56, 40.49], [5.55, 10.56, 38.41], [6.24, 8.63, 38.41], [3.48, 9.92, 36.32], [5.55, 10.56, 36.32], [5.55, 10.56, 34.23], [4.86, 12.48, 34.23], [3.48, 9.91, 32.13], [5.55, 10.55, 32.16], [5.53, 10.54, 30.08], [3.48, 9.91, 30.08], [3.56, 10.03, 27.75], [5.6, 10.57, 28.04]], "relaxed_positions_A": [[4.91, 7.38, 6.59], [0.04, 10.2, 6.51], [1.44, 1.94, 6.7], [1.24, 4.51, 7.24], [4.88, 10.96, 6.99], [6.03, 0.42, 7.28], [2.39, 6.67, 7.25], [3.73, 1.69, 7.71], [0.07, 1.72, 7.57], [3.61, 7.8, 7.46], [0.26, 8.15, 7.36], [6.03, 3.08, 7.5], [3.04, 9.32, 7.47], [1.33, 11.63, 7.67], [4.84, 5.22, 7.97], [4.12, 7.47, 9.01], [3.43, 12.4, 8.67], [0.6, 1.48, 9.12], [2.82, 3.83, 8.92], [0.01, 5.54, 9.03], [5.65, 10.28, 9.31], [2.15, 6.47, 10.03], [5.64, 12.79, 10.03], [0.73, 8.53, 9.97], [4.46, 2.22, 10.25], [3.37, 9.83, 10.19], [3.46, 3.5, 10.4], [6.84, 9.91, 10.36], [6.85, 3.43, 10.5], [0.98, 11.16, 10.32], [4.25, 4.86, 10.81], [2.14, 0.49, 10.77], [5.6, 7.0, 10.81], [2.38, 3.06, 11.55], [3.45, 7.87, 11.71], [6.18, 9.65, 11.85], [4.18, 12.03, 11.87], [0.0, 1.0, 12.01], [1.08, 5.81, 12.17], [1.28, 8.33, 12.94], [4.73, 1.92, 12.94], [6.18, 3.95, 12.94], [2.38, 10.54, 13.24], [3.45, 5.43, 13.27], [0.0, 5.37, 13.31], [3.45, 11.77, 13.31], [0.0, 11.71, 13.35], [5.83, 6.59, 13.39], [2.73, 0.38, 13.68], [1.28, 2.4, 13.69], [4.73, 8.81, 13.69], [4.53, 11.32, 14.46], [3.45, 3.33, 14.61], [0.72, 5.11, 14.76], [2.73, 7.48, 14.78], [0.0, 9.26, 14.92], [5.83, 1.27, 15.07], [2.17, 10.19, 15.84], [5.62, 3.78, 15.84], [0.72, 12.21, 15.85], [4.53, 6.0, 16.15], [3.45, 0.89, 16.18], [3.45, 7.23, 16.22], [0.0, 0.82, 16.22], [0.0, 7.16, 16.26], [1.08, 2.05, 16.29], [4.18, 8.64, 16.59], [2.17, 4.26, 16.6], [5.62, 10.67, 16.6], [2.38, 6.78, 17.37], [3.45, 11.6, 17.52], [6.18, 0.56, 17.66], [4.18, 2.94, 17.68], [0.0, 4.72, 17.83], [1.08, 9.53, 17.98], [1.28, 12.05, 18.75], [4.73, 5.64, 18.75], [6.18, 7.67, 18.76], [2.38, 1.45, 19.05], [3.45, 9.15, 19.09], [0.0, 9.09, 19.13], [3.45, 2.68, 19.13], [0.0, 2.62, 19.17], [5.83, 10.31, 19.2], [2.73, 4.1, 19.5], [1.28, 6.12, 19.5], [4.73, 12.53, 19.5], [4.53, 2.24, 20.27], [3.45, 7.05, 20.43], [0.72, 8.83, 20.57], [2.73, 11.2, 20.59], [6.89, 0.23, 20.63], [5.75, 4.95, 21.06], [2.18, 1.07, 21.64], [5.59, 7.5, 21.68], [0.81, 3.19, 21.65], [4.46, 9.66, 22.08], [3.35, 4.61, 22.02], [3.42, 10.93, 22.05], [0.03, 4.54, 22.11], [6.83, 11.06, 22.17], [1.03, 5.83, 22.15], [4.26, 12.29, 22.42], [2.14, 8.07, 22.36], [5.64, 1.62, 22.38], [2.23, 10.57, 23.1], [3.49, 2.38, 23.46], [6.37, 4.22, 23.63], [3.95, 6.78, 23.42], [0.02, 8.36, 23.77], [0.68, 0.52, 23.4], [1.44, 2.78, 24.66], [4.8, 9.03, 24.7], [6.47, 11.52, 24.95], [2.6, 4.9, 24.74], [3.85, 12.62, 24.97], [0.24, 0.19, 24.95], [3.45, 6.28, 24.91], [0.27, 6.31, 24.95], [6.05, 1.4, 25.28], [2.47, 7.45, 25.51], [1.38, 9.81, 25.32], [4.77, 3.48, 25.29], [4.82, 6.04, 25.73], [3.54, 10.5, 25.81], [1.62, 0.48, 25.78], [4.86, 12.48, 44.69], [0.03, 0.32, 44.7], [0.03, 0.32, 42.6], [4.86, 12.48, 42.59], [2.09, 0.96, 40.51], [0.03, 0.32, 40.5], [0.03, 0.32, 38.42], [0.72, 11.2, 38.42], [4.86, 12.48, 36.33], [0.03, 0.32, 36.33], [0.03, 0.32, 34.24], [6.24, 2.24, 34.24], [4.85, 12.48, 32.16], [0.02, 0.33, 32.16], [0.03, 0.33, 30.09], [4.85, 12.5, 30.11], [4.86, 12.46, 28.08], [6.86, 0.3, 28.06], [6.24, 2.24, 44.69], [1.41, 2.88, 44.7], [1.41, 2.88, 42.6], [6.24, 2.24, 42.59], [3.48, 3.52, 40.51], [1.41, 2.88, 40.5], [1.41, 2.88, 38.42], [2.1, 0.96, 38.42], [6.24, 2.24, 36.33], [1.41, 2.88, 36.33], [1.41, 2.88, 34.24], [0.72, 4.8, 34.24], [6.22, 2.24, 32.15], [1.4, 2.89, 32.14], [1.37, 2.86, 30.06], [6.22, 2.26, 30.03], [6.23, 2.16, 27.91], [1.39, 2.89, 27.77], [2.1, 0.96, 44.69], [4.17, 1.6, 44.7], [4.17, 1.6, 42.6], [2.09, 0.96, 42.59], [6.24, 2.24, 40.51], [4.17, 1.6, 40.5], [4.17, 1.6, 38.42], [4.86, 12.48, 38.42], [2.1, 0.96, 36.33], [4.17, 1.6, 36.33], [4.17, 1.6, 34.24], [3.48, 3.52, 34.24], [2.09, 0.96, 32.15], [4.16, 1.61, 32.15], [4.13, 1.59, 30.06], [2.09, 0.99, 30.06], [2.01, 0.89, 27.79], [4.13, 1.61, 27.78], [4.86, 6.08, 44.69], [0.03, 6.72, 44.7], [0.03, 6.72, 42.6], [4.86, 6.08, 42.59], [2.09, 7.36, 40.51], [0.03, 6.72, 40.5], [0.03, 6.72, 38.42], [0.72, 4.8, 38.42], [4.86, 6.08, 36.33], [0.03, 6.72, 36.33], [0.03, 6.72, 34.24], [6.24, 8.64, 34.24], [4.87, 6.09, 32.12], [0.04, 6.71, 32.13], [0.05, 6.72, 30.03], [4.89, 6.07, 29.98], [4.86, 6.08, 27.76], [0.08, 6.71, 27.72], [0.72, 4.8, 44.69], [2.79, 5.44, 44.7], [2.79, 5.44, 42.6], [0.71, 4.8, 42.59], [4.86, 6.08, 40.51], [2.79, 5.44, 40.5], [2.79, 5.44, 38.42], [3.48, 3.52, 38.42], [0.72, 4.8, 36.33], [2.79, 5.44, 36.33], [2.79, 5.44, 34.24], [2.1, 7.36, 34.24], [0.72, 4.8, 32.14], [2.79, 5.44, 32.12], [2.82, 5.48, 30.01], [0.71, 4.79, 30.02], [0.76, 4.8, 28.0], [2.78, 5.41, 27.94], [3.48, 3.52, 44.69], [5.55, 4.16, 44.7], [5.55, 4.16, 42.6], [3.48, 3.52, 42.59], [0.71, 4.8, 40.51], [5.55, 4.16, 40.5], [5.55, 4.16, 38.42], [6.24, 2.24, 38.42], [3.48, 3.52, 36.33], [5.55, 4.16, 36.33], [5.55, 4.16, 34.24], [4.86, 6.08, 34.24], [3.47, 3.53, 32.14], [5.54, 4.17, 32.13], [5.55, 4.16, 30.01], [3.47, 3.51, 30.05], [3.4, 3.5, 28.07], [5.55, 4.09, 27.79], [6.24, 8.64, 44.69], [1.41, 9.28, 44.7], [1.41, 9.28, 42.6], [6.24, 8.64, 42.59], [3.48, 9.92, 40.51], [1.41, 9.28, 40.5], [1.41, 9.28, 38.42], [2.1, 7.36, 38.42], [6.24, 8.64, 36.33], [1.41, 9.28, 36.33], [1.41, 9.28, 34.24], [0.72, 11.2, 34.24], [6.25, 8.63, 32.14], [1.41, 9.27, 32.15], [1.46, 9.28, 30.02], [6.27, 8.62, 30.06], [6.24, 8.65, 28.05], [1.34, 9.31, 27.83], [2.1, 7.36, 44.69], [4.17, 8.0, 44.7], [4.17, 8.0, 42.6], [2.09, 7.36, 42.59], [6.24, 8.64, 40.51], [4.17, 8.0, 40.5], [4.17, 8.0, 38.42], [4.86, 6.08, 38.42], [2.1, 7.36, 36.33], [4.17, 8.0, 36.33], [4.17, 8.0, 34.24], [3.48, 9.92, 34.24], [2.11, 7.36, 32.13], [4.17, 7.99, 32.13], [4.16, 8.01, 29.99], [2.1, 7.36, 29.99], [2.2, 7.39, 27.74], [4.24, 8.05, 27.91], [0.72, 11.2, 44.69], [2.79, 11.84, 44.7], [2.79, 11.84, 42.6], [0.71, 11.2, 42.59], [4.86, 12.48, 40.51], [2.79, 11.84, 40.5], [2.79, 11.84, 38.42], [3.48, 9.92, 38.42], [0.72, 11.2, 36.33], [2.79, 11.84, 36.33], [2.79, 11.84, 34.24], [2.1, 0.96, 34.24], [0.72, 11.19, 32.16], [2.79, 11.85, 32.16], [2.78, 11.85, 30.07], [0.72, 11.19, 30.11], [0.69, 11.25, 28.1], [2.79, 11.88, 28.09], [3.48, 9.92, 44.69], [5.55, 10.56, 44.7], [5.55, 10.56, 42.6], [3.48, 9.92, 42.59], [0.71, 11.2, 40.51], [5.55, 10.56, 40.5], [5.55, 10.56, 38.42], [6.24, 8.64, 38.42], [3.48, 9.92, 36.33], [5.55, 10.56, 36.33], [5.55, 10.56, 34.24], [4.86, 12.48, 34.24], [3.48, 9.91, 32.14], [5.55, 10.56, 32.16], [5.53, 10.55, 30.08], [3.48, 9.92, 30.07], [3.57, 10.03, 27.76], [5.61, 10.57, 28.03]], "largest_force_eV_per_A": 0.039}, "notes_on_the_results": {"warnings": ["Sr₃SiO₅'s bare levels, and so the dipole, are those of its partly filled plane, and may be far from a real surface's. So may the line-up, where the crystals hardly bond.", "The joined cell has rearranged, moving an atom of O in Sr₃SiO₅ by 1.3 Å, and another search could end elsewhere.", "Alone, the slab of Sr₃SiO₅ has rearranged, moving an atom of O by 1.3 Å, much as in the joined cell. Its bare levels are that slab's, and the work is measured against it."]}, "run_times": ["structure search with the learned potential PET-MAD and D3 (306 atoms): 1,162 s on 16 vCPUs (AMD EPYC).", "r²SCAN+rVV10 potentials and edges of a bulk crystal in our DFT code, 2 runs (2 to 36 atoms): 6 to 10 s each on 16 vCPUs (AMD EPYC, Intel Xeon).", "HSE06 band edges of a bulk crystal in our DFT code (36 atoms): 8 s on 60 vCPUs (AMD EPYC).", "HSE06 band edges of a bulk crystal in our DFT code (2 atoms): 4 s on 16 vCPUs (AMD EPYC).", "r²SCAN+rVV10 relaxation of a slab in our DFT code, 5 runs (126 to 306 atoms): 96 to 912 s each on 16 vCPUs (AMD EPYC, Intel Xeon).", "r²SCAN+rVV10 single point of a slab in our DFT code, 5 runs (126 to 306 atoms): 71 to 761 s each on 16 vCPUs (AMD EPYC)."]}